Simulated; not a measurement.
{"material": "P-6m2 NbN(10-11) on R-3m Sr₂NI(10-14)", "family": "metals on semiconductors and insulators", "design": {"substrate": "Sr2NI", "film": "NbN P-6m2", "fit": 1}, "method": "One abrupt interface between two stoichiometric slabs in vacuum, at 0 K, with the film strained to the substrate. Indices are on the axes of each space group's standard setting. Each crystal was relaxed beforehand in r²SCAN+rVV10 in VASP. The learned potential PET-MAD ranked its faces and endings, and with D3 chose the arrangement, and but for magnetic metals and some other magnets set the film's thinning and inner displacements and each slab's far face, which DFT holds as they are. r²SCAN+rVV10 in our DFT code (PAW, 480 eV, dipole correction) relaxed up to 6 Å on each side of the interface, and the same atoms of each slab alone, for up to three pairs of endings. The values are those of the pair with the highest work of separation less the cost of its two cuts, which is the potential's less what the bare slabs gain in DFT. Band edges are those of the unstrained bulk crystals in HSE06, plus any spin–orbit shift from r²SCAN in VASP, lined up by the atoms' potentials in each slab's middle, and followed to the interface along any field there.", "check_against_measurements": {"summary": "The barriers were compared with published measurements on 249 pairs, whatever face was measured and with a pair's two barriers related by its measured gap, and were 0.45 eV off for electrons and 0.53 for holes (root mean square), with the largest misses on wide gaps. Their differences between two substrates under one metal beat predicting none, though for electrons only narrowly without the gaps of over 5 eV, but those between two metals on one substrate didn't: they were 0.44 eV off against 0.38, though 70% of those measured at 0.2 eV or more had the right sign. The works were compared with those of 62 pairs, mostly from liquid drops on ceramics or glass and then raised by 28% (the median by which the solid metals' calculated surface energies exceed their liquids' measured surface tensions), and were 0.76 J/m² too high on average, most of all on nitrides, SiC and diamond, and their differences were worse than predicting none (1.04 against 0.54 J/m²). The dipole is unchecked. Where two metals' barriers were calculated to differ by 0.65 eV or more, the measured difference was typically a third of that, so a ranking of metals is the calculation's, and may not hold in real contacts. The 25 electron barriers that were calculated at 0.6 eV or less, with 1.5 eV or more for holes, were 0.5 eV too low on average. About a fifth of the library was added after this comparison: most of its magnets, ordered alloys and semimetals, every crystal of over 24 atoms, and those with Pr, Nd or a noble gas. Eleven electron barriers with those metals, seven of them Cr's, were then 0.77 eV off, or 0.43 without Cr on BN, which was 2.2 eV too low. Three more were stopped unfinished.", "properties": {"electron barrier": {"bar": "missed, with an error in a change of substrate of 0.63 eV, against a bar of 0.40 and 1.31 for predicting no change", "least_change_taken_as_resolved": "0.65 eV"}, "hole barrier": {"bar": "missed, with an error in a change of substrate of 0.80 eV, against a bar of 0.40 and 1.71 for predicting no change", "least_change_taken_as_resolved": "0.8 eV"}}, "failed": {"a barrier's change between two metals on one substrate": "an error of 0.44 eV, against a bar of 0.40 and 0.38 for predicting no change", "work of separation": "an error in a change of 1.04 J/m², against a bar of 0.45 and 0.54 for predicting no change"}}, "known_limit": "Against measurements of liquid metals on crystals with a gap, this method's works of separation did worse than predicting no change. They are those of ideal, clean faces, and can be many times the measured ones, above all on diamond, SiC and nitrides. Our DFT code often warns that a k-mesh, which is shifted off Γ, lacks the crystal's symmetry. For 107 bulk crystals with that warning, the HSE06 gaps were within 0.1 eV of VASP's. Its effect on the slabs is untested.", "warnings": ["Nothing tests how far the two crystals would react in time, or whether this interface could be grown. Other faces, endings or oxygen contents can give very different values."], "substrate": {"formula": "Sr2NI", "space_group": "R-3m", "lattice_lengths_A": [4.003, 4.003, 23.135], "face": "(10-14)", "cells_in_the_ending": 1, "outer_planes_before_relaxing": "Sr, NI at 0.3 Å, Sr at 0.6 Å, Sr at 3.0 Å", "on_the_relaxed_bare_face": "each element's outermost atom lies at a depth of 0.0 Å for I, 0.2 Å for Sr and 0.7 Å for N", "hse06_gap_eV": 2.8, "r2scan_rvv10_gap_without_spin_orbit_coupling_eV": 2.2, "spin_orbit_coupling_included": true, "bare_ionisation_energy_eV": 4.11, "bare_electron_affinity_eV": 1.31}, "film": {"formula": "NbN", "space_group": "P-6m2", "lattice_lengths_A": [2.948, 2.948, 2.873], "face": "(10-11)", "cells_in_the_ending": 1, "outer_planes_before_relaxing": "Nb, N at 0.3 Å, Nb at 1.9 Å, N at 2.2 Å", "on_the_relaxed_bare_face": "each element's outermost atom lies at a depth of 0.0 Å for Nb and 0.3 Å for N", "note": "The lattice lengths are the unstrained crystal's, and the bare levels the strained film's.", "bare_work_function_eV": 3.49}, "fit": "6 cells of NbN(10-11) on 2 of Sr₂NI(10-14), with [10-1-2] along [1-210], in 72.0 Å² and 140 atoms; the film is strained by +4.2% and +1.7% in the plane and −1.4% along its normal", "values": {"electron_barrier_eV": 0.34, "hole_barrier_eV": 2.46, "work_of_separation_J_per_m2": 1.87, "shortest_distance_across_A": 2.03, "interface_dipole_eV": 1.84}, "standard_errors": {}, "definitions": {"electron_barrier_eV": "The substrate's conduction edge less the Fermi level.", "hole_barrier_eV": "The Fermi level less the substrate's valence edge.", "work_of_separation_J_per_m2": "The energy to part the interface into two relaxed slabs, with the film still strained.", "shortest_distance_across_A": "The shortest distance between an atom of the substrate and one of the film.", "interface_dipole_eV": "How far joining raises the film's levels against the substrate's, from where a common vacuum level puts them."}, "search": ["the learned potential PET-MAD, with D3's dispersion, relaxed 32 placings, and has a work of separation of 2.06 J/m² for this one", "Sr₂NI ends, before relaxing and in one cell of its face, in Sr, NI at 0.3 Å, Sr at 0.6 Å, Sr at 3.0 Å", "NbN ends, before relaxing and in one cell of its face, in Nb, N at 0.3 Å, Nb at 1.9 Å, N at 2.2 Å"], "other_endings": [], "bonding": "shortest distance across 2.03 Å (Nb–N, the film's atom first); contacts within 1.17 times their covalent radii and 0.7 Å of both atoms' shortest: Nb–N 4.2 per nm² at 2.03–2.26 Å, N–Sr 6.9 per nm² at 2.58–2.98 Å, Nb–I 4.2 per nm² at 2.85–2.99 Å, Nb–Sr 2.8 per nm² at 3.27–3.42 Å", "structure": {"cell_A": [[8.005, 0.0, 0.0], [0.0, 8.991, 0.0], [0.0, 0.0, 46.08]], "symbols": "Sr N I Sr Sr N I Sr Sr N I Sr Sr N I Sr Sr N I Sr Sr N I Sr Sr N I Sr Sr N I Sr Sr N I Sr Sr N I Sr Sr N I Sr Sr N I Sr Sr N I Sr Sr N I Sr N Nb N Nb N Nb N Nb N Nb N Nb N Nb N Nb N Nb N Nb N Nb N Nb N Nb N Nb N Nb N Nb N Nb N Nb N Nb N Nb N Nb N Nb N Nb N Nb N Nb N Nb N Nb N Nb N Nb N Nb N Nb N Nb N Nb N Nb N Nb N Nb N Nb N Nb N Nb N Nb N Nb N Nb", "substrate_atoms": 56, "positions_from_the_learned_potential_A": [[2.0, 5.63, 7.15], [4.0, 7.15, 7.62], [4.0, 2.68, 6.98], [2.0, 8.93, 7.68], [8.0, 7.33, 10.09], [2.0, 0.1, 10.32], [2.0, 4.5, 10.27], [4.0, 1.79, 10.57], [2.0, 0.14, 12.95], [4.0, 1.86, 13.27], [4.0, 6.36, 13.27], [2.0, 3.58, 13.59], [0.0, 1.92, 15.93], [2.0, 3.64, 16.24], [2.0, 8.14, 16.24], [4.0, 5.37, 16.56], [2.0, 3.71, 18.9], [4.0, 5.43, 19.22], [4.0, 0.93, 19.22], [2.0, 7.15, 19.53], [0.01, 5.5, 21.8], [1.99, 7.27, 22.26], [2.02, 2.64, 22.22], [4.0, 8.87, 22.55], [2.02, 7.23, 25.22], [7.82, 8.96, 25.96], [7.99, 4.55, 24.8], [2.04, 1.81, 25.52], [6.01, 5.63, 7.15], [8.0, 7.15, 7.62], [8.0, 2.68, 6.98], [6.0, 8.93, 7.68], [4.0, 7.33, 10.09], [6.0, 0.1, 10.32], [6.0, 4.5, 10.27], [0.0, 1.79, 10.57], [6.0, 0.14, 12.95], [8.01, 1.86, 13.27], [8.01, 6.36, 13.27], [6.0, 3.58, 13.59], [4.0, 1.92, 15.93], [6.0, 3.64, 16.24], [6.0, 8.14, 16.24], [8.01, 5.37, 16.56], [6.0, 3.71, 18.9], [8.01, 5.43, 19.22], [8.01, 0.93, 19.22], [6.0, 7.15, 19.53], [4.01, 5.5, 21.86], [6.01, 7.27, 22.24], [5.97, 2.67, 22.16], [0.0, 8.86, 22.39], [5.99, 7.24, 25.14], [4.04, 0.03, 25.42], [3.93, 4.55, 25.08], [6.02, 1.82, 25.38], [6.92, 6.03, 39.1], [5.49, 4.54, 38.84], [4.87, 6.03, 37.3], [7.16, 6.03, 37.0], [6.64, 4.53, 35.41], [4.95, 6.03, 35.1], [4.42, 4.53, 33.54], [6.72, 4.53, 33.22], [6.21, 6.03, 31.66], [4.5, 4.53, 31.35], [7.99, 4.53, 29.78], [6.29, 6.03, 29.43], [5.84, 4.52, 27.94], [4.08, 3.09, 27.7], [2.92, 7.53, 39.1], [1.48, 6.04, 38.84], [0.86, 7.53, 37.3], [3.15, 7.53, 37.0], [2.63, 6.03, 35.41], [0.95, 7.53, 35.1], [0.42, 6.03, 33.54], [2.72, 6.03, 33.22], [2.2, 7.53, 31.65], [0.5, 6.04, 31.34], [3.98, 6.04, 29.79], [2.29, 7.53, 29.4], [1.79, 6.05, 27.85], [0.02, 4.52, 27.63], [6.92, 0.04, 39.1], [5.49, 7.53, 38.84], [4.87, 0.04, 37.3], [7.16, 0.04, 37.0], [6.64, 7.53, 35.41], [4.95, 0.04, 35.1], [4.42, 7.53, 33.54], [6.72, 7.53, 33.22], [6.2, 0.04, 31.65], [4.5, 7.54, 31.34], [7.99, 7.54, 29.78], [6.25, 0.03, 29.43], [5.78, 7.51, 27.87], [4.06, 5.99, 27.68], [2.92, 1.54, 39.1], [1.48, 0.04, 38.84], [0.86, 1.54, 37.3], [3.15, 1.54, 37.0], [2.63, 0.04, 35.41], [0.95, 1.54, 35.1], [0.42, 0.04, 33.54], [2.72, 0.04, 33.22], [2.2, 1.53, 31.65], [0.5, 0.03, 31.34], [4.0, 0.03, 29.79], [2.3, 1.54, 29.42], [1.85, 0.05, 27.89], [0.03, 7.61, 27.6], [6.92, 3.03, 39.1], [5.49, 1.54, 38.84], [4.87, 3.03, 37.3], [7.16, 3.04, 37.0], [6.64, 1.54, 35.41], [4.95, 3.03, 35.1], [4.42, 1.54, 33.54], [6.72, 1.54, 33.22], [6.21, 3.03, 31.66], [4.5, 1.52, 31.34], [7.98, 1.52, 29.8], [6.29, 3.02, 29.44], [5.79, 1.54, 27.9], [4.05, 0.01, 27.4], [2.92, 4.53, 39.1], [1.48, 3.04, 38.84], [0.86, 4.53, 37.3], [3.15, 4.53, 37.0], [2.63, 3.04, 35.41], [0.95, 4.53, 35.1], [0.42, 3.03, 33.54], [2.72, 3.04, 33.22], [2.2, 4.54, 31.65], [0.51, 3.03, 31.35], [3.98, 3.02, 29.81], [2.26, 4.53, 29.42], [1.79, 3.03, 27.88], [0.03, 1.46, 27.67]], "relaxed_positions_A": [[2.0, 5.63, 7.15], [4.0, 7.15, 7.62], [4.0, 2.68, 6.98], [2.0, 8.93, 7.68], [8.0, 7.33, 10.09], [2.0, 0.1, 10.32], [2.0, 4.5, 10.27], [4.0, 1.79, 10.57], [2.0, 0.14, 12.95], [4.0, 1.86, 13.27], [4.0, 6.36, 13.27], [2.0, 3.58, 13.59], [0.0, 1.92, 15.93], [2.0, 3.64, 16.24], [2.0, 8.14, 16.24], [4.0, 5.37, 16.56], [2.0, 3.71, 18.9], [4.0, 5.43, 19.22], [4.0, 0.93, 19.22], [2.0, 7.15, 19.53], [0.0, 5.5, 21.82], [2.0, 7.26, 22.14], [2.04, 2.63, 22.2], [4.01, 8.85, 22.57], [2.03, 7.22, 25.28], [7.83, 8.99, 26.01], [8.03, 4.55, 24.8], [2.05, 1.81, 25.53], [6.01, 5.63, 7.15], [8.0, 7.15, 7.62], [8.0, 2.68, 6.98], [6.0, 8.93, 7.68], [4.0, 7.33, 10.09], [6.0, 0.1, 10.32], [6.0, 4.5, 10.27], [0.0, 1.79, 10.57], [6.0, 0.14, 12.95], [8.01, 1.86, 13.27], [8.01, 6.36, 13.27], [6.0, 3.58, 13.59], [4.0, 1.92, 15.93], [6.0, 3.64, 16.24], [6.0, 8.14, 16.24], [8.01, 5.37, 16.56], [6.0, 3.71, 18.9], [8.01, 5.43, 19.22], [8.01, 0.93, 19.22], [6.0, 7.15, 19.53], [4.01, 5.5, 21.88], [6.03, 7.26, 22.13], [5.99, 2.66, 22.14], [0.01, 8.84, 22.41], [6.0, 7.24, 25.19], [4.03, 0.02, 25.43], [3.98, 4.56, 25.13], [6.01, 1.83, 25.37], [6.92, 6.03, 39.13], [5.48, 4.54, 38.87], [4.86, 6.03, 37.33], [7.15, 6.03, 37.03], [6.63, 4.53, 35.44], [4.94, 6.03, 35.13], [4.42, 4.53, 33.57], [6.72, 4.53, 33.25], [6.19, 6.03, 31.69], [4.49, 4.54, 31.38], [7.98, 4.53, 29.8], [6.27, 6.04, 29.49], [5.78, 4.53, 28.04], [4.06, 3.13, 27.75], [2.92, 7.53, 39.13], [1.48, 6.04, 38.87], [0.86, 7.53, 37.33], [3.15, 7.53, 37.03], [2.63, 6.03, 35.44], [0.94, 7.53, 35.13], [0.41, 6.03, 33.57], [2.71, 6.03, 33.25], [2.19, 7.53, 31.68], [0.49, 6.04, 31.37], [3.97, 6.05, 29.83], [2.28, 7.55, 29.45], [1.79, 6.06, 27.9], [0.02, 4.52, 27.65], [6.92, 0.04, 39.13], [5.48, 7.53, 38.87], [4.86, 0.04, 37.33], [7.15, 0.04, 37.03], [6.63, 7.53, 35.44], [4.94, 0.04, 35.13], [4.42, 7.53, 33.57], [6.72, 7.53, 33.25], [6.19, 0.04, 31.69], [4.48, 7.54, 31.38], [7.99, 7.55, 29.8], [6.22, 0.03, 29.48], [5.77, 7.51, 27.91], [4.06, 5.96, 27.73], [2.92, 1.54, 39.13], [1.48, 0.04, 38.87], [0.86, 1.54, 37.33], [3.15, 1.54, 37.03], [2.63, 0.04, 35.44], [0.94, 1.54, 35.13], [0.41, 0.04, 33.57], [2.71, 0.04, 33.25], [2.19, 1.53, 31.68], [0.49, 0.04, 31.37], [3.99, 0.04, 29.81], [2.29, 1.53, 29.47], [1.87, 0.06, 27.93], [0.0, 7.61, 27.66], [6.92, 3.04, 39.13], [5.48, 1.54, 38.87], [4.86, 3.03, 37.33], [7.15, 3.04, 37.03], [6.63, 1.54, 35.44], [4.94, 3.03, 35.13], [4.42, 1.54, 33.57], [6.72, 1.54, 33.25], [6.19, 3.03, 31.7], [4.49, 1.53, 31.38], [7.98, 1.52, 29.82], [6.27, 3.03, 29.5], [5.77, 1.54, 27.93], [4.06, 0.02, 27.45], [2.92, 4.53, 39.13], [1.48, 3.04, 38.87], [0.86, 4.53, 37.33], [3.15, 4.53, 37.03], [2.63, 3.04, 35.44], [0.94, 4.53, 35.13], [0.41, 3.04, 33.57], [2.71, 3.04, 33.25], [2.19, 4.54, 31.69], [0.49, 3.04, 31.38], [3.97, 3.02, 29.84], [2.23, 4.54, 29.48], [1.79, 3.02, 27.92], [0.0, 1.47, 27.72]], "largest_force_eV_per_A": 0.043}, "run_times": ["structure search with the learned potential PET-MAD and D3 (140 atoms): 147 s on 16 vCPUs (Intel Xeon).", "r²SCAN+rVV10 potentials and edges of a bulk crystal in our DFT code (4 atoms): 5 s on 16 vCPUs (AMD EPYC).", "HSE06 band edges of a bulk crystal in our DFT code (4 atoms): 7 s on 16 vCPUs (AMD EPYC).", "r²SCAN+rVV10 relaxation of a slab in our DFT code, 3 runs (56 to 140 atoms): 41 to 415 s each on 16 vCPUs (Intel Xeon).", "r²SCAN+rVV10 single point of a slab in our DFT code, 3 runs (56 to 140 atoms): 47 to 398 s each on 16 vCPUs (Intel Xeon)."]}